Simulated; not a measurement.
{"material": "Pnma InSbS₃(001) on R-3m NaHF₂(11-20)", "family": "junctions of semiconductors and insulators", "design": {"substrate": "NaHF2", "film": "InSbS3", "fit": 1}, "method": "One abrupt interface between two stoichiometric slabs in vacuum, at 0 K, with the film strained to the substrate. Indices are on the axes of each space group's standard setting. Each crystal was relaxed beforehand in r²SCAN+rVV10 in VASP. The learned potential PET-MAD ranked its faces and endings, and with D3 chose the arrangement, and but for magnetic metals and some other magnets set the film's thinning and inner displacements and each slab's far face, which DFT holds as they are. r²SCAN+rVV10 in our DFT code (PAW, 480 eV, dipole correction) relaxed up to 6 Å on each side of the interface, and the same atoms of each slab alone, for up to three pairs of endings. The values are those of the pair with the highest work of separation less the cost of its two cuts, which is the potential's less what the bare slabs gain in DFT. Band edges are those of the unstrained bulk crystals in HSE06, plus any spin–orbit shift from r²SCAN in VASP, lined up by the atoms' potentials in each slab's middle, and followed to the interface along any field there.", "check_against_measurements": {"summary": "The valence offsets were compared with published measurements on 103 pairs, whatever face was measured, and the conduction offsets on 40, many of them derived from measured gaps. They were 0.91 and 0.93 eV off (root mean square). Half of the valence offsets were within 0.38 eV, but 19 missed by over 1 eV, and the worst by 3.9 eV. Sorted afterwards, those with a face that is said to be made neutral by a partly filled plane, or with a warning of a field, did no better than predicting no change, and those with a gap of over 6 eV were about 1.2 eV off. The work and the dipole are unchecked. About a fifth of the library was added after this comparison: most of its magnets, ordered alloys and semimetals, every crystal of over 24 atoms, and those with Pr, Nd or a noble gas.", "properties": {"valence offset": {"bar": "missed, with a mean error in a change of 0.92 eV, against a bar of 0.35 and 1.76 for predicting no change", "least_change_taken_as_resolved": "0.95 eV"}, "conduction offset": {"bar": "missed, with a mean error in a change of 0.70 eV, against a bar of 0.35 and 1.42 for predicting no change", "least_change_taken_as_resolved": "0.95 eV"}}}, "known_limit": "Our DFT code often warns that a k-mesh, which is shifted off Γ, lacks the crystal's symmetry. For 107 bulk crystals with that warning, the HSE06 gaps were within 0.1 eV of VASP's. Its effect on the slabs is untested.", "warnings": ["Nothing tests how far the two crystals would react in time, or whether this interface could be grown. Other faces, endings or oxygen contents can give very different values."], "substrate": {"formula": "NaHF2", "space_group": "R-3m", "lattice_lengths_A": [3.359, 3.359, 13.72], "face": "(11-20)", "cells_in_the_ending": 1, "outer_planes_before_relaxing": "NaHF₂, NaHF₂ at 1.7 Å", "on_the_relaxed_bare_face": "each element's outermost atom lies at a depth of 0.0 Å for H, 0.0 Å for F and 0.1 Å for Na", "hse06_gap_eV": 9.41, "r2scan_rvv10_gap_without_spin_orbit_coupling_eV": 7.84, "spin_orbit_coupling_included": false, "bare_ionisation_energy_eV": 9.72, "bare_electron_affinity_eV": 0.31}, "film": {"formula": "InSbS3", "space_group": "Pnma", "lattice_lengths_A": [9.315, 3.827, 13.332], "face": "(001)", "cells_in_the_ending": 1, "outer_planes_before_relaxing": "S, Sb at 0.8 Å, S at 1.2 Å, In at 2.2 Å", "on_the_relaxed_bare_face": "each element's outermost atom lies at a depth of 0.0 Å for S, 0.9 Å for Sb and 2.0 Å for In", "note": "The lattice lengths are the unstrained crystal's, and the bare levels the strained film's.", "hse06_gap_eV": 2.15, "r2scan_rvv10_gap_without_spin_orbit_coupling_eV": 1.7, "spin_orbit_coupling_included": true, "bare_ionisation_energy_eV": 6.54, "bare_electron_affinity_eV": 4.38}, "fit": "3 cells of InSbS₃(001) on 4 of NaHF₂(11-20), with [110] along [1-10-1], in 106.4 Å² and 266 atoms; the film is strained by +1.4% and −1.8% in the plane and +0.6% along its normal", "values": {"valence_offset_eV": 3.43, "conduction_offset_eV": -3.83, "work_of_separation_J_per_m2": 0.17, "shortest_distance_across_A": 2.7, "interface_dipole_eV": 0.25, "alignment": "straddling (type I), with the lower conduction edge in InSbS₃ and the higher valence edge in InSbS₃"}, "standard_errors": {}, "definitions": {"valence_offset_eV": "The film's valence edge less the substrate's.", "conduction_offset_eV": "The film's conduction edge less the substrate's.", "work_of_separation_J_per_m2": "The energy to part the interface into two relaxed slabs, with the film still strained.", "shortest_distance_across_A": "The shortest distance between an atom of the substrate and one of the film.", "interface_dipole_eV": "How far joining raises the film's levels against the substrate's, from where a common vacuum level puts them."}, "search": ["the learned potential PET-MAD, with D3's dispersion, relaxed 32 placings, and has a work of separation of 0.21 J/m² for this one", "NaHF₂ ends, before relaxing and in one cell of its face, in NaHF₂, NaHF₂ at 1.7 Å", "InSbS₃ ends, before relaxing and in one cell of its face, in S, Sb at 0.8 Å, S at 1.2 Å, In at 2.2 Å"], "other_endings": [], "bonding": "shortest distance across 2.70 Å (Sb–F, the film's atom first); contacts within 1.17 times their covalent radii and 0.7 Å of both atoms' shortest: S–Na 1.9 per nm² at 2.85–2.95 Å", "structure": {"cell_A": [[9.935, 0.0, 0.0], [-4.543, 10.713, 0.0], [0.0, 0.0, 51.2]], "symbols": "Na H F F Na H F F Na H F F Na H F F Na H F F Na H F F Na H F F Na H F F Na H F F Na H F F Na H F F Na H F F Na H F F Na H F F Na H F F Na H F F Na H F F Na H F F Na H F F Na H F F Na H F F Na H F F Na H F F Na H F F Na H F F Na H F F Na H F F Na H F F Na H F F Na H F F Na H F F Na H F F Na H F F Na H F F Na H F F Na H F F Na H F F Na H F F Na H F F Na H F F Na H F F Na H F F Na H F F Na H F F S Sb S In S S In S Sb S S Sb S In S S In S Sb S S Sb S In S S In S Sb S S Sb S In S S In S Sb S S Sb S In S S In S Sb S S Sb S In S S In S Sb S S Sb S In S S In S Sb S S Sb S In S S In S Sb S S Sb S In S S In S Sb S", "substrate_atoms": 176, "positions_from_the_learned_potential_A": [[0.01, 0.0, 6.75], [1.36, 2.68, 6.63], [2.34, 3.24, 6.64], [0.37, 2.13, 6.64], [-1.13, 2.68, 8.27], [2.49, 0.0, 8.39], [3.52, 0.45, 8.37], [-0.82, 4.91, 8.37], [0.0, 0.0, 10.07], [1.35, 2.68, 10.03], [2.4, 3.11, 10.03], [0.3, 2.25, 10.03], [-1.14, 2.68, 11.76], [2.48, 0.0, 11.76], [3.53, 0.44, 11.76], [-0.83, 4.91, 11.76], [0.0, 0.0, 13.44], [1.35, 2.68, 13.44], [2.39, 3.12, 13.44], [0.3, 2.23, 13.44], [-1.14, 2.68, 15.12], [2.48, 0.0, 15.12], [3.53, 0.44, 15.12], [-0.83, 4.91, 15.12], [0.0, 0.0, 16.8], [1.35, 2.68, 16.8], [2.39, 3.12, 16.8], [0.3, 2.23, 16.8], [-1.14, 2.68, 18.48], [2.48, 0.0, 18.48], [3.53, 0.44, 18.48], [-0.83, 4.91, 18.48], [5.35, 10.7, 20.16], [1.31, 2.69, 20.2], [2.36, 3.13, 20.18], [0.27, 2.24, 20.21], [8.68, 2.65, 21.91], [-2.14, 10.7, 21.83], [3.43, 0.43, 21.81], [-0.9, 4.88, 21.91], [5.26, 10.61, 23.46], [1.13, 2.57, 23.62], [2.14, 3.1, 23.58], [0.13, 2.06, 23.57], [-2.27, 5.36, 6.75], [-0.92, 8.04, 6.63], [0.07, 8.59, 6.64], [-1.91, 7.49, 6.64], [-3.4, 8.04, 8.27], [0.21, 5.36, 8.39], [1.25, 5.81, 8.37], [-3.09, 10.27, 8.37], [-2.27, 5.36, 10.07], [-0.92, 8.04, 10.03], [0.13, 8.46, 10.03], [-1.97, 7.61, 10.03], [-3.41, 8.03, 11.76], [0.21, 5.36, 11.76], [1.26, 5.8, 11.76], [-3.1, 10.27, 11.76], [-2.27, 5.36, 13.44], [-0.92, 8.03, 13.44], [0.12, 8.48, 13.44], [-1.97, 7.59, 13.44], [-3.41, 8.03, 15.12], [0.21, 5.36, 15.12], [1.26, 5.8, 15.12], [-3.1, 10.27, 15.12], [-2.27, 5.36, 16.8], [-0.92, 8.03, 16.8], [0.12, 8.48, 16.8], [-1.97, 7.59, 16.8], [-3.41, 8.03, 18.48], [0.21, 5.36, 18.48], [1.26, 5.8, 18.48], [-3.1, 10.27, 18.48], [7.63, 5.32, 20.17], [-0.88, 8.01, 20.2], [0.15, 8.45, 20.25], [-1.93, 7.56, 20.13], [-3.37, 8.01, 21.82], [0.12, 5.35, 21.88], [1.17, 5.81, 21.87], [-3.18, 10.24, 21.87], [7.52, 5.38, 23.5], [-0.96, 8.03, 23.65], [0.05, 8.56, 23.74], [-1.94, 7.51, 23.48], [4.97, 0.0, 6.75], [6.32, 2.68, 6.63], [7.31, 3.24, 6.64], [5.33, 2.13, 6.64], [3.84, 2.68, 8.27], [7.45, 0.0, 8.39], [8.49, 0.45, 8.37], [4.15, 4.91, 8.37], [4.97, 0.0, 10.07], [6.32, 2.68, 10.03], [7.37, 3.11, 10.03], [5.27, 2.25, 10.03], [3.83, 2.68, 11.76], [7.45, 0.0, 11.76], [8.5, 0.44, 11.76], [4.13, 4.91, 11.76], [4.97, 0.0, 13.44], [6.32, 2.68, 13.44], [7.36, 3.12, 13.44], [5.27, 2.23, 13.44], [3.83, 2.68, 15.12], [7.45, 0.0, 15.12], [8.5, 0.44, 15.12], [4.13, 4.91, 15.12], [4.97, 0.0, 16.8], [6.32, 2.68, 16.8], [7.36, 3.12, 16.8], [5.27, 2.23, 16.8], [3.83, 2.68, 18.48], [7.45, 0.0, 18.48], [8.5, 0.44, 18.48], [4.13, 4.91, 18.48], [0.42, 10.7, 20.2], [6.26, 2.67, 20.19], [7.32, 3.09, 20.1], [5.21, 2.25, 20.26], [3.71, 2.67, 21.99], [2.81, 10.7, 21.9], [8.39, 0.41, 21.8], [4.05, 4.91, 21.97], [0.18, 10.71, 23.54], [6.0, 2.74, 23.4], [6.83, 3.32, 23.02], [5.04, 2.14, 23.77], [2.7, 5.36, 6.75], [4.05, 8.04, 6.63], [5.04, 8.59, 6.64], [3.06, 7.49, 6.64], [1.57, 8.04, 8.27], [5.18, 5.36, 8.39], [6.22, 5.81, 8.37], [1.88, 10.27, 8.37], [2.7, 5.36, 10.07], [4.05, 8.04, 10.03], [5.1, 8.46, 10.03], [3.0, 7.61, 10.03], [1.56, 8.03, 11.76], [5.18, 5.36, 11.76], [6.23, 5.8, 11.76], [1.86, 10.27, 11.76], [2.7, 5.36, 13.44], [4.04, 8.03, 13.44], [5.09, 8.48, 13.44], [3.0, 7.59, 13.44], [1.56, 8.03, 15.12], [5.18, 5.36, 15.12], [6.23, 5.8, 15.12], [1.86, 10.27, 15.12], [2.7, 5.36, 16.8], [4.04, 8.03, 16.8], [5.09, 8.48, 16.8], [3.0, 7.59, 16.8], [1.56, 8.03, 18.48], [5.18, 5.36, 18.48], [6.23, 5.8, 18.48], [1.86, 10.27, 18.48], [2.68, 5.37, 20.2], [4.02, 8.04, 20.21], [5.07, 8.47, 20.11], [2.96, 7.63, 20.29], [1.54, 8.02, 22.11], [5.11, 5.37, 21.88], [6.12, 5.83, 21.78], [1.76, 10.28, 22.01], [2.48, 5.21, 23.53], [3.99, 7.88, 23.48], [4.78, 8.43, 23.06], [2.99, 7.28, 23.93], [3.5, 2.92, 44.57], [5.6, 1.71, 43.65], [-3.17, 10.63, 43.47], [1.93, 2.26, 42.62], [7.8, 0.54, 42.02], [4.35, 1.18, 41.6], [-4.23, 10.18, 41.2], [0.85, 1.8, 40.31], [6.65, 0.05, 39.87], [4.28, 9.57, 39.11], [3.09, 0.65, 37.91], [0.95, 1.84, 37.12], [1.99, 10.71, 36.72], [4.47, 1.23, 35.78], [5.59, 10.11, 35.37], [2.1, 2.33, 34.94], [7.75, 0.49, 34.53], [5.7, 1.72, 33.6], [-3.2, 10.6, 33.18], [9.13, 1.08, 32.4], [3.4, 2.86, 31.2], [5.59, 1.69, 30.49], [-3.07, 10.64, 30.04], [1.97, 2.28, 29.14], [7.85, 0.53, 28.84], [4.44, 1.19, 28.32], [-4.19, 10.16, 27.79], [0.93, 1.78, 26.89], [6.56, 0.03, 26.82], [4.15, 9.58, 25.85], [1.99, 6.5, 44.57], [4.09, 5.28, 43.65], [-0.14, 3.49, 43.47], [0.42, 5.83, 42.62], [6.29, 4.11, 42.02], [2.84, 4.75, 41.6], [-1.2, 3.04, 41.2], [-0.66, 5.37, 40.31], [5.13, 3.62, 39.87], [7.3, 2.43, 39.11], [1.58, 4.22, 37.91], [-0.57, 5.41, 37.12], [5.01, 3.57, 36.72], [2.96, 4.8, 35.78], [8.62, 2.97, 35.37], [0.58, 5.9, 34.94], [6.24, 4.06, 34.53], [4.18, 5.29, 33.6], [-0.17, 3.46, 33.18], [7.61, 4.65, 32.4], [1.89, 6.43, 31.2], [4.07, 5.25, 30.42], [-0.1, 3.51, 29.99], [0.48, 5.84, 29.1], [6.33, 4.14, 28.69], [2.88, 4.75, 28.28], [-1.12, 3.06, 27.69], [-0.6, 5.4, 26.8], [5.1, 3.54, 26.65], [7.24, 2.34, 25.85], [0.47, 10.07, 44.57], [2.57, 8.85, 43.65], [-1.66, 7.06, 43.47], [-1.1, 9.4, 42.62], [4.78, 7.68, 42.02], [1.32, 8.32, 41.6], [-2.72, 6.61, 41.2], [-2.18, 8.94, 40.31], [3.62, 7.19, 39.87], [5.79, 6.0, 39.11], [0.07, 7.79, 37.91], [-2.08, 8.98, 37.12], [3.5, 7.14, 36.72], [1.44, 8.37, 35.78], [7.1, 6.54, 35.37], [-0.93, 9.47, 34.94], [4.73, 7.63, 34.53], [2.67, 8.86, 33.6], [-1.69, 7.03, 33.18], [6.1, 8.22, 32.4], [0.37, 10.01, 31.2], [2.55, 8.83, 30.49], [-1.6, 7.05, 29.97], [-1.05, 9.38, 29.11], [4.85, 7.66, 28.66], [1.4, 8.34, 28.31], [-2.71, 6.61, 27.66], [-2.12, 8.97, 26.84], [3.56, 7.2, 26.57], [5.65, 5.91, 25.67]], "relaxed_positions_A": [[0.01, 0.0, 6.75], [1.36, 2.68, 6.63], [2.34, 3.24, 6.64], [0.37, 2.13, 6.64], [-1.13, 2.68, 8.27], [2.49, 0.0, 8.39], [3.52, 0.45, 8.37], [-0.82, 4.91, 8.37], [0.0, 0.0, 10.07], [1.35, 2.68, 10.03], [2.4, 3.11, 10.03], [0.3, 2.25, 10.03], [-1.14, 2.68, 11.76], [2.48, 0.0, 11.76], [3.53, 0.44, 11.76], [-0.83, 4.91, 11.76], [0.0, 0.0, 13.44], [1.35, 2.68, 13.44], [2.39, 3.12, 13.44], [0.3, 2.23, 13.44], [-1.14, 2.68, 15.12], [2.48, 0.0, 15.12], [3.53, 0.44, 15.12], [-0.83, 4.91, 15.12], [0.0, 0.0, 16.8], [1.35, 2.68, 16.8], [2.39, 3.12, 16.8], [0.3, 2.23, 16.8], [-1.14, 2.68, 18.48], [2.48, 0.0, 18.48], [3.53, 0.44, 18.48], [-0.83, 4.91, 18.48], [5.36, 10.71, 20.15], [1.32, 2.68, 20.19], [2.35, 3.13, 20.18], [0.27, 2.24, 20.22], [8.67, 2.65, 21.87], [-2.15, 10.7, 21.82], [3.43, 0.43, 21.8], [-0.9, 4.89, 21.9], [5.25, 10.63, 23.43], [1.11, 2.58, 23.58], [2.13, 3.08, 23.53], [0.1, 2.08, 23.56], [-2.27, 5.36, 6.75], [-0.92, 8.04, 6.63], [0.07, 8.59, 6.64], [-1.91, 7.49, 6.64], [-3.4, 8.04, 8.27], [0.21, 5.36, 8.39], [1.25, 5.81, 8.37], [-3.09, 10.27, 8.37], [-2.27, 5.36, 10.07], [-0.92, 8.04, 10.03], [0.13, 8.46, 10.03], [-1.97, 7.61, 10.03], [-3.41, 8.03, 11.76], [0.21, 5.36, 11.76], [1.26, 5.8, 11.76], [-3.1, 10.27, 11.76], [-2.27, 5.36, 13.44], [-0.92, 8.03, 13.44], [0.12, 8.48, 13.44], [-1.97, 7.59, 13.44], [-3.41, 8.03, 15.12], [0.21, 5.36, 15.12], [1.26, 5.8, 15.12], [-3.1, 10.27, 15.12], [-2.27, 5.36, 16.8], [-0.92, 8.03, 16.8], [0.12, 8.48, 16.8], [-1.97, 7.59, 16.8], [-3.41, 8.03, 18.48], [0.21, 5.36, 18.48], [1.26, 5.8, 18.48], [-3.1, 10.27, 18.48], [7.64, 5.33, 20.15], [-0.88, 8.01, 20.19], [0.15, 8.46, 20.25], [-1.94, 7.57, 20.15], [-3.39, 8.01, 21.81], [0.13, 5.34, 21.87], [1.17, 5.81, 21.86], [-3.18, 10.24, 21.87], [7.53, 5.36, 23.47], [-0.96, 8.0, 23.61], [0.04, 8.54, 23.7], [-1.96, 7.5, 23.48], [4.97, 0.0, 6.75], [6.32, 2.68, 6.63], [7.31, 3.24, 6.64], [5.33, 2.13, 6.64], [3.84, 2.68, 8.27], [7.45, 0.0, 8.39], [8.49, 0.45, 8.37], [4.15, 4.91, 8.37], [4.97, 0.0, 10.07], [6.32, 2.68, 10.03], [7.37, 3.11, 10.03], [5.27, 2.25, 10.03], [3.83, 2.68, 11.76], [7.45, 0.0, 11.76], [8.5, 0.44, 11.76], [4.13, 4.91, 11.76], [4.97, 0.0, 13.44], [6.32, 2.68, 13.44], [7.36, 3.12, 13.44], [5.27, 2.23, 13.44], [3.83, 2.68, 15.12], [7.45, 0.0, 15.12], [8.5, 0.44, 15.12], [4.13, 4.91, 15.12], [4.97, 0.0, 16.8], [6.32, 2.68, 16.8], [7.36, 3.12, 16.8], [5.27, 2.23, 16.8], [3.83, 2.68, 18.48], [7.45, 0.0, 18.48], [8.5, 0.44, 18.48], [4.13, 4.91, 18.48], [0.42, 10.7, 20.18], [6.27, 2.68, 20.19], [7.31, 3.1, 20.09], [5.22, 2.24, 20.26], [3.72, 2.66, 21.96], [2.8, 10.72, 21.88], [8.37, 0.43, 21.78], [4.06, 4.9, 21.96], [0.17, 10.7, 23.53], [6.0, 2.74, 23.38], [6.83, 3.31, 23.0], [5.03, 2.14, 23.78], [2.7, 5.36, 6.75], [4.05, 8.04, 6.63], [5.04, 8.59, 6.64], [3.06, 7.49, 6.64], [1.57, 8.04, 8.27], [5.18, 5.36, 8.39], [6.22, 5.81, 8.37], [1.88, 10.27, 8.37], [2.7, 5.36, 10.07], [4.05, 8.04, 10.03], [5.1, 8.46, 10.03], [3.0, 7.61, 10.03], [1.56, 8.03, 11.76], [5.18, 5.36, 11.76], [6.23, 5.8, 11.76], [1.86, 10.27, 11.76], [2.7, 5.36, 13.44], [4.04, 8.03, 13.44], [5.09, 8.48, 13.44], [3.0, 7.59, 13.44], [1.56, 8.03, 15.12], [5.18, 5.36, 15.12], [6.23, 5.8, 15.12], [1.86, 10.27, 15.12], [2.7, 5.36, 16.8], [4.04, 8.03, 16.8], [5.09, 8.48, 16.8], [3.0, 7.59, 16.8], [1.56, 8.03, 18.48], [5.18, 5.36, 18.48], [6.23, 5.8, 18.48], [1.86, 10.27, 18.48], [2.68, 5.37, 20.19], [4.02, 8.05, 20.21], [5.07, 8.47, 20.1], [2.96, 7.62, 20.29], [1.54, 8.02, 22.07], [5.11, 5.37, 21.87], [6.12, 5.83, 21.77], [1.75, 10.27, 22.02], [2.5, 5.19, 23.51], [3.98, 7.89, 23.45], [4.75, 8.45, 23.03], [3.01, 7.26, 23.94], [3.5, 2.92, 44.62], [5.6, 1.71, 43.7], [-3.17, 10.62, 43.52], [1.93, 2.25, 42.67], [7.8, 0.53, 42.07], [4.35, 1.18, 41.65], [-4.23, 10.17, 41.25], [0.85, 1.8, 40.36], [6.64, 0.04, 39.92], [4.27, 9.57, 39.16], [3.09, 0.64, 37.96], [0.94, 1.84, 37.17], [1.98, 10.71, 36.77], [4.47, 1.23, 35.83], [5.59, 10.11, 35.42], [2.09, 2.32, 34.99], [7.75, 0.48, 34.58], [5.69, 1.72, 33.65], [-3.2, 10.6, 33.23], [9.13, 1.07, 32.46], [3.4, 2.86, 31.25], [5.58, 1.68, 30.53], [-3.09, 10.64, 30.08], [1.97, 2.27, 29.17], [7.87, 0.53, 28.83], [4.43, 1.19, 28.35], [-4.19, 10.15, 27.82], [0.93, 1.78, 26.92], [6.59, 0.03, 26.81], [4.17, 9.58, 25.85], [1.98, 6.49, 44.62], [4.09, 5.28, 43.7], [-0.14, 3.48, 43.52], [0.42, 5.83, 42.67], [6.29, 4.1, 42.07], [2.84, 4.75, 41.65], [-1.2, 3.03, 41.25], [-0.66, 5.37, 40.36], [5.13, 3.61, 39.92], [7.3, 2.43, 39.16], [1.58, 4.21, 37.96], [-0.57, 5.41, 37.17], [5.01, 3.56, 36.77], [2.96, 4.8, 35.83], [8.61, 2.96, 35.42], [0.58, 5.89, 34.99], [6.24, 4.05, 34.58], [4.18, 5.29, 33.65], [-0.18, 3.45, 33.23], [7.61, 4.64, 32.46], [1.89, 6.43, 31.25], [4.06, 5.25, 30.45], [-0.1, 3.51, 30.04], [0.47, 5.84, 29.13], [6.34, 4.13, 28.71], [2.87, 4.75, 28.31], [-1.14, 3.05, 27.75], [-0.61, 5.39, 26.86], [5.13, 3.54, 26.65], [7.27, 2.34, 25.85], [0.47, 10.06, 44.62], [2.57, 8.85, 43.7], [-1.66, 7.05, 43.52], [-1.1, 9.4, 42.67], [4.77, 7.67, 42.07], [1.32, 8.32, 41.65], [-2.72, 6.6, 41.25], [-2.18, 8.94, 40.36], [3.62, 7.18, 39.92], [5.79, 6.0, 39.16], [0.06, 7.78, 37.96], [-2.09, 8.98, 37.17], [3.5, 7.14, 36.77], [1.44, 8.37, 35.83], [7.1, 6.54, 35.42], [-0.94, 9.46, 34.99], [4.72, 7.62, 34.58], [2.67, 8.86, 33.65], [-1.69, 7.03, 33.23], [6.1, 8.22, 32.46], [0.37, 10.0, 31.25], [2.54, 8.81, 30.52], [-1.6, 7.06, 30.02], [-1.04, 9.39, 29.15], [4.85, 7.66, 28.68], [1.39, 8.34, 28.33], [-2.71, 6.6, 27.71], [-2.12, 8.96, 26.89], [3.58, 7.19, 26.58], [5.68, 5.91, 25.69]], "largest_force_eV_per_A": 0.09}, "run_times": ["structure search with the learned potential PET-MAD and D3 (266 atoms): 1,082 s on 16 vCPUs (AMD EPYC).", "r²SCAN+rVV10 potentials and edges of a bulk crystal in our DFT code, 2 runs (4 to 20 atoms): 4 to 7 s each on 16 vCPUs (AMD EPYC, Intel Xeon).", "HSE06 band edges of a bulk crystal in our DFT code, 2 runs (4 to 20 atoms): 9 to 15 s each on 16 vCPUs (AMD EPYC, Intel Xeon).", "r²SCAN+rVV10 relaxation of a slab in our DFT code, 3 runs (90 to 266 atoms): 83 to 1,476 s each on 16 vCPUs (AMD EPYC, Intel Xeon).", "r²SCAN+rVV10 single point of a slab in our DFT code, 3 runs (90 to 266 atoms): 55 to 204 s each on 16 vCPUs (AMD EPYC, Intel Xeon)."]}